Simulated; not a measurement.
{"formula": "Ba3SrBiO6", "space_group": "R-3", "property": "band gap", "method": {"name": "HSE06, without phonons or spin–orbit coupling, but for the values that name the coupling", "program": "dft", "known_error": "In our tests on 150 semiconductors to which it gave 1 to 4 eV, HSE06 missed the measured gap by 0.3 eV on average, and was up to about 1 eV too narrow in ionic ones."}, "notes": ["The change that spin–orbit coupling makes to the gap is from HSE06 made self-consistent with it.", "Coordinates of k are in the reciprocal axes of the conventional cell."], "structure": {"cell": {"a": 10.605, "c": 12.554}, "sites": [["Ba", "18f", 0.0043, 0.3608, 0.2489], ["Sr", "6c", 0, 0, 0.2524], ["Bi", "3a", 0, 0, 0], ["Bi", "3b", 0, 0, 0.5], ["O", "18f", 0.0183, 0.1858, 0.3837], ["O", "18f", 0.0273, 0.8525, 0.899]], "relaxed_in": "r²SCAN", "starting_structure": "a guess, made by putting other elements into another crystal's structure, and relaxing or resizing it with learned potentials"}, "values": {"band_gap_eV": 1.44, "gap_type": "indirect", "valence_top_at": "zone-boundary point k = (0, 1, 0.5)", "conduction_bottom_at": "Γ", "least_direct_gap_eV": 1.77, "least_direct_gap_at": "Γ", "band_gap_with_spin_orbit_eV": 1.43, "least_direct_gap_with_spin_orbit_eV": 1.77}, "ground_state": {"method": "r²SCAN", "program": "dft", "energy_above_hull_meV_per_atom": 7, "band_gap_eV": 0.77, "band_gap_with_spin_orbit_eV": 0.77, "magnetic_order": "none"}, "run_times": {"this_property": ["HSE06 single point with band energies, 2 runs (22 atoms): 31 s (3×3×3 k-mesh, bands at 1 k-point) and 72 s (54 k-points, bands at 2 k-points) on 16 vCPUs (AMD EPYC).", "HSE06+SOC single point with band energies (22 atoms, 3×3×3 k-mesh, bands at 1 k-point): 4.8 min on 16 vCPUs (AMD EPYC).", "Together these used 1.7 vCPU-hours."]}}